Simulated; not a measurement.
{"formula": "RaHAt", "space_group": "P4/nmm", "property": "orbital make-up of the electronic states", "method": {"name": "r²SCAN+rVV10, with Löwdin's projections of the states", "program": "our DFT code", "known_error": "In our tests on 61 crystals, our DFT code and VASP agreed within 0.05 eV on a centre and 1 point on a share nine times in ten, but another choice of orbitals often changes a share by 10 to 60% of itself, and typically moves a centre by 0.1 eV, or by 0.3 for an early metal's d and 0.7 for a metal's p."}, "notes": ["Our DFT code projects the states on free atoms' orbitals, made orthogonal by Löwdin's method, and our own script averages over energy, so counts and shares are approximate.", "A shell's centre is the mean energy of the middle 80% of its filled states, over all its element's atoms, and its marks are the means around their 10% and 90% points. Its count includes its share of the bonds, so a formally empty shell has one too.", "Energies are from the valence-band top, and states are counted down to −12 eV, or −17 for At 6p. A shell may have gaps between its marks, so its centre is a mean and needn't be a level. Weight in a distant band can pull a mark far out, and the centre too.", "The shares of the highest filled and the lowest empty state are means over any states that are degenerate with them. Those within 0.3 eV can differ, since a flatter band nearby can outweigh that state.", "The rest of the states lies in shells that aren't named, such as most elements' outer s, or in no orbital, as between the atoms. Most metals' empty p shells aren't projected on, so their neighbours' counts and shares take in part of that weight.", "The empty d shell of Ra is projected on for the shares, and not for the counts.", "The d shell of Ra is wide enough to take in part of the neighbours' states, so its weight in the filled states can be too high.", "These states are calculated without spin–orbit coupling, which would split At 6p.", "The remaining notes are on the crystal's structure and ground state.", "Nearly all the compounds of At and Ra from which the hull is built are copies of like elements' compounds, so a missing competing phase is likelier than usual.", "Spin–orbit coupling, left out unless a result names it, is strong in At. In our r²SCAN tests it raised four astatides' formation energies by 0.2 eV per At atom, lowered KAtF₄'s by as much, and narrowed the astatides' gaps by up to 0.9 eV.", "The gap in r²SCAN+rVV10 is typically 20 to 30% too narrow, by our tests.", "With spin–orbit coupling a gap in r²SCAN+rVV10 is usually too narrow, so it needn't be nearer the real one than the gap without."], "structure": {"origin_choice": 2, "cell": {"a": 4.925, "c": 7.991}, "sites": [["Ra", "2c", 0.25, 0.25, 0.1682], ["H", "2a", 0.75, 0.25, 0], ["At", "2c", 0.25, 0.25, 0.6574]], "relaxed_in": "r²SCAN+rVV10", "starting_structure": "a guess, made by putting other elements into another crystal's structure, with its cell estimated from like compounds, by learned potentials and a fit to DFT's volumes"}, "values": {"filled_shells": {"H 1s": {"electrons_per_atom": 1.7, "centre_eV": -1.2, "lower_mark_eV": -3.5, "upper_mark_eV": -0.5}, "At 6p": {"electrons_per_atom": 5.7, "centre_eV": -1.72, "lower_mark_eV": -2.7, "upper_mark_eV": -0.8}}, "shares_within_0.3_eV_of_the_valence_band_top_percent": {"At 6p": 57, "H 1s": 32, "Ra 6d": 5, "the rest": 6}, "shares_within_0.3_eV_of_the_conduction_band_bottom_percent": {"Ra 6d": 79, "At 6p": 2, "the rest": 19}, "shares_of_the_highest_filled_state_percent": {"At 6p": 58, "H 1s": 34, "Ra 6d": 4, "the rest": 4}, "shares_of_the_lowest_empty_state_percent": {"Ra 6d": 90, "the rest": 10}}, "ground_state": {"method": "r²SCAN+rVV10", "program": "our DFT code", "energy_above_hull_meV_per_atom": 0, "magnetic_order": "none"}, "run_times": {"this_property": ["Our DFT code, r²SCAN+rVV10 single point with density of states, 2 runs (6 atoms, 100 k-points, 847-point k-mesh for the density of states): 13 to 20 s each on 16 vCPUs (Intel Xeon).", "Of these, the runs added for the analysis of the shells (methods run: r²SCAN+rVV10) used 3.5 vCPU-minutes.", "Of these, the runs added for the analysis of the band edges (methods run: r²SCAN+rVV10) used 5.3 vCPU-minutes.", "A calculation may also rest on runs that weren't added for it."]}}